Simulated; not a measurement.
{"material": "amorphous Al₆₁Si₂₁Y₁₃Ti₅ oxide", "family": "silicate, aluminate and oxynitride glasses", "design": {"Al": 61, "Mg": 0, "Sr": 0, "La": 0, "Y": 13, "Sc": 0, "Ta": 0, "Ti": 5, "nitrogen": 0}, "nominal_atomic_percent": {"Al": 23.19, "Si": 7.99, "Y": 4.94, "Ti": 1.9, "O": 61.98}, "method": "One small cell of this glass, which a learned potential quenched from the melt. r²SCAN in the DFT code relaxed the atoms without spin, in a cell whose volume the potential had set, and HSE06 was run on the result. A gap lies between a cell's highest filled and lowest empty levels at Γ, so tail and defect states count. The formation energy is from the elements' crystals and O₂ and N₂ molecules, with no correction. The quench is many orders of magnitude faster than any real melt's, and the glass has no hydrogen or pores, so a deposited film may be denser or lighter. This composition may crystallise or unmix when it is really melted.", "check_against_measurements": "None of these values has been checked against measurements.", "atoms_in_the_cell": {"Al": 20, "O": 50, "Si": 6, "Ti": 1, "Y": 4}, "shows_crystalline_order": false, "formation_energy_ev_per_atom": -3.154, "r2scan_gap_ev": 3.605, "hse06_gap_ev": 4.934, "relaxation": {"converged": true, "steps": 11, "energy_change_ev": -0.127, "largest_force_left_ev_per_angstrom": 0.042}, "structure_from_the_learned_potential": {"cubic_cell_side_angstrom": 10.031, "positions_angstrom": {"Al": [[0.921, 8.86, 8.824], [5.616, 6.338, 8.82], [4.694, 1.782, 0.821], [6.396, 3.388, 8.844], [8.25, 1.556, 6.004], [7.423, 3.579, 3.782], [4.916, 3.598, 5.786], [7.438, 0.655, 9.273], [1.717, 2.513, 0.792], [8.442, 2.777, 1.015], [5.241, 5.963, 3.962], [0.407, 6.923, 6.303], [9.65, 4.09, 5.98], [0.46, 4.177, 2.865], [2.931, 1.218, 5.488], [7.582, 0.589, 3.044], [8.534, 7.693, 10.031], [0.276, 9.632, 4.525], [8.579, 9.28, 7.285], [9.916, 0.04, 1.302]], "O": [[0.486, 0.431, 8.291], [5.216, 7.023, 2.527], [8.876, 5.988, 5.855], [5.543, 3.109, 7.316], [4.808, 2.698, 2.301], [0.195, 7.882, 4.745], [7.675, 0.909, 7.564], [9.295, 9.942, 2.964], [1.04, 2.864, 9.081], [7.84, 7.473, 1.635], [3.806, 5.036, 3.24], [9.285, 0.103, 5.838], [8.061, 3.541, 9.503], [8.618, 1.011, 0.561], [9.782, 2.495, 6.845], [7.554, 2.29, 2.516], [7.849, 8.969, 9.011], [1.859, 5.228, 9.811], [7.381, 8.301, 6.366], [3.707, 4.783, 6.32], [5.338, 4.691, 9.444], [5.873, 7.539, 0.08], [6.874, 6.708, 4.54], [1.529, 0.708, 1.111], [0.087, 3.204, 1.35], [0.599, 4.199, 4.581], [6.423, 9.367, 2.461], [0.425, 5.009, 7.39], [6.122, 1.781, 9.766], [2.104, 6.922, 6.375], [2.46, 8.381, 1.988], [10.025, 8.61, 0.342], [9.945, 8.042, 7.606], [7.095, 0.815, 4.708], [6.698, 6.039, 7.412], [4.091, 6.622, 8.017], [4.521, 6.997, 5.273], [2.188, 3.244, 2.442], [8.522, 4.612, 2.895], [1.674, 0.56, 4.537], [2.515, 8.866, 9.453], [5.903, 4.293, 4.455], [4.25, 0.152, 5.737], [8.141, 3.219, 5.338], [2.387, 2.016, 7.034], [3.341, 2.578, 0.029], [9.083, 6.132, 9.573], [3.738, 2.701, 4.694], [0.812, 5.853, 2.39], [4.185, 0.154, 1.039]], "Si": [[0.933, 1.874, 7.757], [7.394, 6.685, 6.125], [3.66, 3.396, 3.169], [3.587, 6.425, 6.488], [2.754, 9.51, 0.903], [6.232, 7.909, 1.637]], "Ti": [[0.147, 4.792, 9.176]], "Y": [[9.062, 6.672, 3.347], [2.716, 6.329, 1.643], [3.308, 4.067, 8.475], [5.693, 9.081, 4.93]]}}, "structure_relaxed_by_dft": {"cubic_cell_side_angstrom": 10.031, "positions_angstrom": {"Al": [[0.955, 8.858, 8.817], [5.581, 6.349, 8.789], [4.679, 1.79, 0.812], [6.389, 3.404, 8.828], [8.236, 1.557, 6.006], [7.434, 3.588, 3.798], [4.947, 3.592, 5.785], [7.404, 0.635, 9.252], [1.713, 2.52, 0.815], [8.435, 2.753, 1.002], [5.272, 5.968, 3.98], [0.416, 7.043, 6.206], [9.68, 4.056, 6.006], [0.474, 4.145, 2.93], [2.901, 1.263, 5.485], [7.568, 0.602, 3.032], [8.568, 7.691, 10.003], [0.28, 9.697, 4.493], [8.59, 9.296, 7.269], [9.912, 0.054, 1.277]], "O": [[0.478, 0.404, 8.279], [5.25, 7.078, 2.584], [8.952, 6.006, 5.885], [5.615, 3.066, 7.278], [4.797, 2.691, 2.298], [0.208, 7.946, 4.678], [7.652, 0.883, 7.55], [9.284, 9.976, 2.94], [1.012, 2.819, 9.125], [7.835, 7.478, 1.589], [3.828, 5.05, 3.243], [9.286, 0.12, 5.822], [8.055, 3.568, 9.516], [8.603, 1.005, 0.525], [9.746, 2.458, 6.877], [7.554, 2.309, 2.51], [7.826, 8.946, 9.001], [1.845, 5.193, 9.858], [7.412, 8.3, 6.341], [3.751, 4.772, 6.341], [5.294, 4.692, 9.39], [5.796, 7.526, 0.093], [6.93, 6.644, 4.552], [1.529, 0.703, 1.102], [0.068, 3.182, 1.397], [0.665, 4.113, 4.64], [6.435, 9.392, 2.406], [0.448, 4.869, 7.479], [6.118, 1.794, 9.773], [2.091, 6.852, 6.327], [2.465, 8.378, 2.01], [0.011, 8.611, 0.336], [9.971, 8.06, 7.585], [7.074, 0.82, 4.692], [6.711, 6.043, 7.413], [4.065, 6.669, 7.993], [4.536, 7.008, 5.28], [2.195, 3.267, 2.453], [8.568, 4.618, 2.974], [1.653, 0.654, 4.497], [2.539, 8.855, 9.459], [5.917, 4.288, 4.452], [4.196, 0.16, 5.739], [8.145, 3.219, 5.351], [2.353, 2.041, 7.049], [3.332, 2.588, 0.038], [9.099, 6.128, 9.557], [3.752, 2.714, 4.697], [0.81, 5.828, 2.448], [4.174, 0.163, 1.057]], "Si": [[0.908, 1.865, 7.785], [7.44, 6.683, 6.132], [3.665, 3.409, 3.176], [3.594, 6.407, 6.467], [2.754, 9.498, 0.907], [6.231, 7.917, 1.619]], "Ti": [[0.123, 4.748, 9.225]], "Y": [[9.041, 6.694, 3.319], [2.687, 6.31, 1.67], [3.213, 4.037, 8.451], [5.645, 9.102, 4.929]]}}, "run_times": ["a learned potential's quench at 7 K/ps in LAMMPS, 4 melts to a run, 4 runs (397 to 402 atoms): 2,824 to 3,056 s each on 4 vCPUs (Intel Xeon).", "a learned potential's quench of 6 small cells in LAMMPS (79 atoms): 280 s on 4 vCPUs (AMD EPYC).", "r²SCAN relaxation, 6 runs (79 to 81 atoms): 19 to 55 s each on 16 vCPUs (AMD EPYC, Intel Xeon).", "r²SCAN single point, 6 runs (79 to 81 atoms): 7 to 13 s each on 16 vCPUs (Intel Xeon).", "HSE06 single point, 6 runs (79 to 81 atoms): 23 to 28 s each on 16 vCPUs (Intel Xeon)."]}